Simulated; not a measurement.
{"material": "F-43m GaAs(110) on R32 Ga₇Te₁₀(01-12)", "family": "junctions of semiconductors and insulators", "design": {"substrate": "Ga7Te10", "film": "GaAs", "fit": 1}, "method": "One abrupt interface between two stoichiometric slabs in vacuum, at 0 K, with the film strained to the substrate. Indices are on the axes of each space group's standard setting. Each crystal was relaxed beforehand in r²SCAN+rVV10 in VASP. The learned potential PET-MAD ranked its faces and endings, and with D3 chose the arrangement, and but for magnetic metals and some other magnets set the film's thinning and inner displacements and each slab's far face, which DFT holds as they are. r²SCAN+rVV10 in our DFT code (PAW, 480 eV, dipole correction) relaxed up to 6 Å on each side of the interface, and the same atoms of each slab alone, for up to three pairs of endings. The values are those of the pair with the highest work of separation less the cost of its two cuts, which is the potential's less what the bare slabs gain in DFT. Band edges are those of the unstrained bulk crystals in HSE06, plus any spin–orbit shift from r²SCAN in VASP, lined up by the atoms' potentials in each slab's middle, and followed to the interface along any field there.", "check_against_measurements": {"summary": "The valence offsets were compared with published measurements on 103 pairs, whatever face was measured, and the conduction offsets on 40, many of them derived from measured gaps. They were 0.91 and 0.93 eV off (root mean square). Half of the valence offsets were within 0.38 eV, but 19 missed by over 1 eV, and the worst by 3.9 eV. Sorted afterwards, those with a face that is said to be made neutral by a partly filled plane, or with a warning of a field, did no better than predicting no change, and those with a gap of over 6 eV were about 1.2 eV off. The work and the dipole are unchecked. About a fifth of the library was added after this comparison: most of its magnets, ordered alloys and semimetals, every crystal of over 24 atoms, and those with Pr, Nd or a noble gas.", "properties": {"valence offset": {"bar": "missed, with a mean error in a change of 0.92 eV, against a bar of 0.35 and 1.76 for predicting no change", "least_change_taken_as_resolved": "0.95 eV"}, "conduction offset": {"bar": "missed, with a mean error in a change of 0.70 eV, against a bar of 0.35 and 1.42 for predicting no change", "least_change_taken_as_resolved": "0.95 eV"}}}, "known_limit": "Our DFT code often warns that a k-mesh, which is shifted off Γ, lacks the crystal's symmetry. For 107 bulk crystals with that warning, the HSE06 gaps were within 0.1 eV of VASP's. Its effect on the slabs is untested.", "warnings": ["Only those faces of Ga₇Te₁₀ that have small cells were tried, so it may have one of lower energy.", "Nothing tests how far the two crystals would react in time, or whether this interface could be grown. Other faces, endings or oxygen contents can give very different values."], "caution": "Some of these results are doubtful; see the notes after them.", "substrate": {"formula": "Ga7Te10", "space_group": "R32", "lattice_lengths_A": [14.383, 14.383, 17.891], "face": "(01-12)", "cells_in_the_ending": 1, "outer_planes_before_relaxing": "Te, Ga₂Te at 0.7 Å, GaTe at 1.1 Å, Te₂ at 1.6 Å (the cut goes through a plane of Te₂, and leaves it partly filled, with Te)", "on_the_relaxed_bare_face": "each element's outermost atom lies at a depth of 0.0 Å for Te and 1.4 Å for Ga", "hse06_gap_eV": 1.49, "r2scan_rvv10_gap_without_spin_orbit_coupling_eV": 1.15, "spin_orbit_coupling_included": true, "bare_ionisation_energy_eV": 5.57, "bare_electron_affinity_eV": 4.08}, "film": {"formula": "GaAs", "space_group": "F-43m", "lattice_lengths_A": [5.65, 5.65, 5.65], "face": "(110)", "cells_in_the_ending": 1, "outer_planes_before_relaxing": "GaAs, GaAs at 2.0 Å", "on_the_relaxed_bare_face": "each element's outermost atom lies at a depth of 0.0 Å for As and 0.7 Å for Ga", "note": "The lattice lengths are the unstrained crystal's, and the bare levels the strained film's.", "hse06_gap_eV": 1.31, "r2scan_rvv10_gap_without_spin_orbit_coupling_eV": 1.02, "spin_orbit_coupling_included": true, "bare_ionisation_energy_eV": 5.28, "bare_electron_affinity_eV": 3.97}, "fit": "6 cells of GaAs(110) on 1 of Ga₇Te₁₀(01-12), with [1-1-1] along [01-1-1], in 147.0 Å² and 280 atoms; the film is strained by +4.5% and +3.9% in the plane and −1.9% along its normal", "values": {"valence_offset_eV": 0.08, "conduction_offset_eV": -0.1, "work_of_separation_J_per_m2": 0.49, "shortest_distance_across_A": 2.39, "interface_dipole_eV": -0.21, "alignment": "between types I and II, as the two valence edges are nearly level"}, "standard_errors": {"valence_offset_eV": 0.08, "conduction_offset_eV": 0.08, "interface_dipole_eV": 0.08}, "definitions": {"valence_offset_eV": "The film's valence edge less the substrate's.", "conduction_offset_eV": "The film's conduction edge less the substrate's.", "work_of_separation_J_per_m2": "The energy to part the interface into two relaxed slabs, with the film still strained.", "shortest_distance_across_A": "The shortest distance between an atom of the substrate and one of the film.", "interface_dipole_eV": "How far joining raises the film's levels against the substrate's, from where a common vacuum level puts them.", "standard_errors": "Rough allowances for tied endings, a field in a slab, charge in r²SCAN's bands or a semimetal's gap on the k-mesh. They aren't statistical, and leave out the method's own error."}, "search": ["the learned potential PET-MAD, with D3's dispersion, relaxed 32 placings, and has a work of separation of 0.49 J/m² for this one", "Ga₇Te₁₀ ends, before relaxing and in one cell of its face, in Te, Ga₂Te at 0.7 Å, GaTe at 1.1 Å, Te₂ at 1.6 Å (the cut goes through a plane of Te₂, and leaves it partly filled, with Te)", "GaAs ends, before relaxing and in one cell of its face, in GaAs, GaAs at 2.0 Å"], "other_endings": [], "bonding": "shortest distance across 2.39 Å (As–Ga, the film's atom first); contacts within 1.17 times their covalent radii and 0.7 Å of both atoms' shortest: As–Ga 2.0 per nm² at 2.39–2.63 Å, Ga–Ga 0.7 per nm² at 2.41 Å, As–Te 0.7 per nm² at 2.67 Å, Ga–Te 2.0 per nm² at 2.73–2.82 Å", "structure": {"cell_A": [[10.224, 0.0, 0.0], [0.0, 14.383, 0.0], [0.0, 0.0, 67.2]], "symbols": "Te Ga Ga Te Ga Te Te Te Te Ga Te Te Te Ga Te Ga Ga Ga Ga Te Ga Te Te Te Ga Te Te Te Te Ga Te Ga Ga Te Te Ga Ga Te Ga Te Te Te Te Ga Te Te Te Ga Te Ga Ga Ga Ga Te Ga Te Te Te Ga Te Te Te Te Ga Te Ga Ga Te Te Ga Ga Te Ga Te Te Te Te Ga Te Te Te Ga Te Ga Ga Ga Ga Te Ga Te Te Te Ga Te Te Te Te Ga Te Ga Ga Te Te Ga Ga Te Ga Te Te Te Te Ga Te Te Te Ga Te Ga Ga Ga Ga Te Ga Te Te Te Ga Te Te Te Te Ga Te Ga Ga Te Ga As Ga As Ga As Ga As Ga As Ga As Ga As Ga As Ga As Ga As Ga As Ga As Ga As Ga As Ga As Ga As Ga As Ga As Ga As Ga As Ga As Ga As Ga As Ga As Ga As Ga As Ga As Ga As Ga As Ga As Ga As Ga As Ga As Ga As Ga As Ga As Ga As Ga As Ga As Ga As Ga As Ga As Ga As Ga As Ga As Ga As Ga As Ga As Ga As Ga As Ga As Ga As Ga As Ga As Ga As Ga As Ga As Ga As Ga As Ga As Ga As Ga As Ga As Ga As Ga As Ga As Ga As Ga As Ga As Ga As Ga As Ga As", "substrate_atoms": 136, "positions_from_the_learned_potential_A": [[0.3, 5.99, 7.67], [9.06, 10.29, 8.78], [4.65, 3.67, 8.57], [7.86, 12.61, 8.5], [9.47, 0.11, 9.36], [7.32, 8.45, 8.89], [8.71, 2.45, 8.91], [4.73, 0.68, 9.27], [1.29, 10.12, 9.17], [1.19, 7.51, 9.42], [3.77, 7.21, 10.01], [2.02, 3.57, 10.14], [4.52, 11.44, 10.64], [6.68, 1.88, 10.49], [1.13, 13.74, 10.95], [6.94, 12.2, 11.05], [2.99, 1.35, 11.13], [8.12, 8.37, 11.36], [3.73, 4.99, 11.48], [10.02, 6.6, 11.62], [4.26, 9.13, 11.77], [6.25, 4.32, 11.32], [8.83, 10.8, 12.3], [7.22, 0.08, 12.42], [9.83, 0.29, 12.96], [9.84, 2.92, 13.01], [6.19, 7.91, 13.13], [2.18, 9.57, 13.41], [3.7, 1.23, 13.64], [1.04, 7.19, 13.87], [3.05, 5.44, 14.03], [7.16, 10.14, 14.26], [1.98, 3.02, 14.27], [0.32, 13.11, 14.88], [5.43, 11.93, 14.88], [8.88, 3.02, 15.49], [3.7, 10.14, 15.5], [7.81, 5.44, 15.72], [9.82, 7.19, 15.88], [7.16, 1.23, 16.12], [8.68, 9.57, 16.35], [4.67, 7.91, 16.63], [1.01, 2.89, 16.75], [1.06, 0.24, 16.83], [3.67, 0.0, 17.32], [2.02, 10.77, 17.48], [4.48, 4.23, 17.87], [6.59, 9.16, 17.96], [0.92, 6.57, 18.12], [6.93, 4.98, 18.21], [2.8, 8.41, 18.47], [7.96, 1.22, 18.55], [3.83, 12.18, 18.82], [9.83, 13.76, 18.9], [4.17, 1.97, 19.06], [6.27, 11.42, 19.15], [8.73, 3.58, 19.55], [7.08, 7.19, 19.7], [9.69, 7.43, 20.19], [9.75, 10.08, 20.27], [6.09, 0.72, 20.39], [2.08, 2.37, 20.67], [3.6, 8.42, 20.9], [0.93, 0.0, 21.14], [2.95, 12.63, 21.3], [7.05, 2.95, 21.52], [1.88, 10.21, 21.53], [0.21, 5.92, 22.14], [5.32, 4.74, 22.14], [8.77, 10.21, 22.76], [3.6, 2.95, 22.77], [7.7, 12.63, 22.99], [9.72, 0.0, 23.15], [7.05, 8.42, 23.38], [8.57, 2.37, 23.62], [4.56, 0.72, 23.89], [0.9, 10.08, 24.01], [0.96, 7.43, 24.1], [3.57, 7.19, 24.59], [1.92, 3.58, 24.74], [4.37, 11.42, 25.13], [6.48, 1.97, 25.23], [0.82, 13.76, 25.39], [6.82, 12.18, 25.47], [2.69, 1.22, 25.73], [7.85, 8.41, 25.82], [3.72, 4.98, 26.08], [9.72, 6.57, 26.16], [4.06, 9.16, 26.33], [6.17, 4.23, 26.42], [8.62, 10.77, 26.81], [6.98, 0.0, 26.96], [9.59, 0.24, 27.46], [9.64, 2.89, 27.54], [5.98, 7.91, 27.66], [1.97, 9.57, 27.94], [3.49, 1.23, 28.17], [0.83, 7.19, 28.41], [2.84, 5.44, 28.56], [6.94, 10.14, 28.79], [1.77, 3.02, 28.8], [0.11, 13.11, 29.41], [5.22, 11.93, 29.41], [8.66, 3.02, 30.02], [3.49, 10.14, 30.03], [7.59, 5.44, 30.26], [9.61, 7.19, 30.41], [6.95, 1.23, 30.65], [8.47, 9.57, 30.88], [4.41, 7.93, 31.28], [0.78, 2.92, 31.31], [0.79, 0.28, 31.33], [3.41, 0.09, 31.74], [1.74, 10.81, 31.93], [4.27, 4.25, 32.4], [6.37, 9.2, 32.49], [0.67, 6.59, 32.84], [6.74, 4.98, 32.69], [2.48, 8.51, 33.05], [7.75, 1.3, 33.08], [3.78, 12.15, 32.92], [9.62, 13.84, 33.48], [3.89, 1.97, 33.54], [5.99, 11.36, 33.86], [8.52, 3.64, 34.17], [6.97, 7.19, 34.15], [9.53, 7.72, 34.93], [9.23, 10.2, 34.33], [5.84, 0.76, 34.83], [2.15, 2.39, 35.54], [2.58, 8.57, 35.73], [0.76, 0.17, 35.64], [2.66, 12.67, 35.54], [6.45, 3.29, 35.79], [0.87, 10.6, 35.98], [5.01, 5.67, 36.12], [7.42, 11.04, 58.88], [9.8, 10.8, 59.53], [0.35, 11.9, 57.45], [6.29, 9.47, 57.39], [7.18, 10.72, 55.42], [9.72, 10.7, 55.43], [0.35, 11.91, 53.46], [6.3, 9.49, 53.46], [7.17, 10.71, 51.51], [9.7, 10.68, 51.51], [0.35, 11.91, 49.55], [6.3, 9.49, 49.55], [7.17, 10.71, 47.59], [9.7, 10.68, 47.59], [0.35, 11.91, 45.63], [6.3, 9.49, 45.63], [7.17, 10.71, 43.67], [9.7, 10.68, 43.67], [0.36, 11.89, 41.73], [6.25, 9.49, 41.71], [7.09, 10.5, 39.64], [9.59, 10.56, 39.87], [0.34, 11.69, 38.02], [6.41, 9.53, 37.47], [7.42, 3.85, 58.88], [9.8, 3.61, 59.53], [0.35, 4.71, 57.45], [6.29, 2.28, 57.39], [7.18, 3.53, 55.42], [9.72, 3.51, 55.43], [0.35, 4.72, 53.46], [6.3, 2.29, 53.46], [7.17, 3.52, 51.51], [9.7, 3.49, 51.51], [0.35, 4.72, 49.55], [6.3, 2.29, 49.55], [7.17, 3.52, 47.59], [9.7, 3.49, 47.59], [0.35, 4.72, 45.63], [6.3, 2.29, 45.63], [7.17, 3.52, 43.67], [9.7, 3.49, 43.67], [0.35, 4.71, 41.72], [6.31, 2.28, 41.73], [7.19, 3.62, 39.88], [9.73, 3.49, 39.67], [0.53, 5.0, 37.99], [6.26, 2.35, 38.0], [4.01, 13.43, 58.88], [6.39, 13.2, 59.53], [7.17, 14.3, 57.45], [2.88, 11.87, 57.39], [3.77, 13.12, 55.42], [6.31, 13.1, 55.43], [7.17, 14.31, 53.46], [2.89, 11.88, 53.46], [3.76, 13.11, 51.51], [6.3, 13.08, 51.51], [7.17, 14.31, 49.55], [2.89, 11.88, 49.55], [3.76, 13.11, 47.59], [6.3, 13.08, 47.59], [7.17, 14.31, 45.63], [2.89, 11.88, 45.63], [3.76, 13.11, 43.67], [6.3, 13.08, 43.67], [7.2, 14.29, 41.72], [2.9, 11.89, 41.66], [3.9, 13.24, 39.81], [6.37, 13.0, 39.71], [7.32, 0.11, 38.07], [2.88, 11.87, 38.1], [4.01, 6.24, 58.88], [6.39, 6.0, 59.53], [7.17, 7.11, 57.45], [2.88, 4.68, 57.39], [3.77, 5.93, 55.42], [6.31, 5.91, 55.43], [7.17, 7.12, 53.46], [2.89, 4.69, 53.46], [3.76, 5.92, 51.51], [6.3, 5.89, 51.51], [7.17, 7.12, 49.55], [2.89, 4.69, 49.55], [3.76, 5.92, 47.59], [6.3, 5.89, 47.59], [7.17, 7.12, 45.63], [2.89, 4.69, 45.63], [3.76, 5.92, 43.67], [6.3, 5.89, 43.67], [7.2, 7.16, 41.78], [2.86, 4.69, 41.74], [3.8, 6.01, 39.92], [6.29, 5.92, 39.88], [6.89, 7.14, 37.86], [3.07, 4.82, 37.92], [0.6, 1.45, 58.88], [2.98, 1.21, 59.53], [3.76, 2.32, 57.45], [9.7, 14.26, 57.39], [0.36, 1.13, 55.42], [2.9, 1.11, 55.43], [3.76, 2.32, 53.46], [9.7, 14.28, 53.46], [0.35, 1.12, 51.51], [2.89, 1.1, 51.51], [3.76, 2.32, 49.55], [9.7, 14.28, 49.55], [0.35, 1.12, 47.59], [2.89, 1.1, 47.59], [3.76, 2.32, 45.63], [9.7, 14.28, 45.63], [0.35, 1.12, 43.67], [2.89, 1.1, 43.67], [3.77, 2.35, 41.74], [9.71, 14.27, 41.69], [0.35, 1.09, 39.72], [2.86, 1.11, 39.77], [3.68, 2.43, 37.91], [9.77, 14.11, 37.75], [0.6, 8.64, 58.88], [2.98, 8.4, 59.53], [3.76, 9.51, 57.45], [9.7, 7.07, 57.39], [0.36, 8.32, 55.42], [2.9, 8.31, 55.43], [3.76, 9.51, 53.46], [9.7, 7.09, 53.46], [0.35, 8.31, 51.51], [2.89, 8.29, 51.51], [3.76, 9.51, 49.55], [9.7, 7.09, 49.55], [0.35, 8.31, 47.59], [2.89, 8.29, 47.59], [3.76, 9.51, 45.63], [9.7, 7.09, 45.63], [0.35, 8.31, 43.67], [2.89, 8.29, 43.67], [3.73, 9.5, 41.7], [9.72, 7.07, 41.64], [0.3, 8.26, 39.6], [2.86, 8.3, 39.67], [4.01, 9.58, 37.86], [9.46, 7.02, 37.42]], "relaxed_positions_A": [[0.3, 5.99, 7.67], [9.06, 10.29, 8.78], [4.65, 3.67, 8.57], [7.86, 12.61, 8.5], [9.47, 0.11, 9.36], [7.32, 8.45, 8.89], [8.71, 2.45, 8.91], [4.73, 0.68, 9.27], [1.29, 10.12, 9.17], [1.19, 7.51, 9.42], [3.77, 7.21, 10.01], [2.02, 3.57, 10.14], [4.52, 11.44, 10.64], [6.68, 1.88, 10.49], [1.13, 13.74, 10.95], [6.94, 12.2, 11.05], [2.99, 1.35, 11.13], [8.12, 8.37, 11.36], [3.73, 4.99, 11.48], [10.02, 6.6, 11.62], [4.26, 9.13, 11.77], [6.25, 4.32, 11.32], [8.83, 10.8, 12.3], [7.22, 0.08, 12.42], [9.83, 0.29, 12.96], [9.84, 2.92, 13.01], [6.19, 7.91, 13.13], [2.18, 9.57, 13.41], [3.7, 1.23, 13.64], [1.04, 7.19, 13.87], [3.05, 5.44, 14.03], [7.16, 10.14, 14.26], [1.98, 3.02, 14.27], [0.32, 13.11, 14.88], [5.43, 11.93, 14.88], [8.88, 3.02, 15.49], [3.7, 10.14, 15.5], [7.81, 5.44, 15.72], [9.82, 7.19, 15.88], [7.16, 1.23, 16.12], [8.68, 9.57, 16.35], [4.67, 7.91, 16.63], [1.01, 2.89, 16.75], [1.06, 0.24, 16.83], [3.67, 0.0, 17.32], [2.02, 10.77, 17.48], [4.48, 4.23, 17.87], [6.59, 9.16, 17.96], [0.92, 6.57, 18.12], [6.93, 4.98, 18.21], [2.8, 8.41, 18.47], [7.96, 1.22, 18.55], [3.83, 12.18, 18.82], [9.83, 13.76, 18.9], [4.17, 1.97, 19.06], [6.27, 11.42, 19.15], [8.73, 3.58, 19.55], [7.08, 7.19, 19.7], [9.69, 7.43, 20.19], [9.75, 10.08, 20.27], [6.09, 0.72, 20.39], [2.08, 2.37, 20.67], [3.6, 8.42, 20.9], [0.93, 0.0, 21.14], [2.95, 12.63, 21.3], [7.05, 2.95, 21.52], [1.88, 10.21, 21.53], [0.21, 5.92, 22.14], [5.32, 4.74, 22.14], [8.77, 10.21, 22.76], [3.6, 2.95, 22.77], [7.7, 12.63, 22.99], [9.72, 0.0, 23.15], [7.05, 8.42, 23.38], [8.57, 2.37, 23.62], [4.56, 0.72, 23.89], [0.9, 10.08, 24.01], [0.96, 7.43, 24.1], [3.57, 7.19, 24.59], [1.92, 3.58, 24.74], [4.37, 11.42, 25.13], [6.48, 1.97, 25.23], [0.82, 13.76, 25.39], [6.82, 12.18, 25.47], [2.69, 1.22, 25.73], [7.85, 8.41, 25.82], [3.72, 4.98, 26.08], [9.72, 6.57, 26.16], [4.06, 9.16, 26.33], [6.17, 4.23, 26.42], [8.62, 10.77, 26.81], [6.98, 0.0, 26.96], [9.59, 0.24, 27.46], [9.64, 2.89, 27.54], [5.98, 7.91, 27.66], [1.97, 9.57, 27.94], [3.49, 1.23, 28.17], [0.83, 7.19, 28.41], [2.84, 5.44, 28.56], [6.94, 10.14, 28.79], [1.77, 3.02, 28.8], [0.11, 13.11, 29.41], [5.22, 11.93, 29.41], [8.66, 3.02, 30.02], [3.49, 10.14, 30.03], [7.59, 5.44, 30.26], [9.61, 7.19, 30.41], [6.95, 1.23, 30.65], [8.47, 9.57, 30.88], [4.36, 7.92, 31.26], [0.79, 2.92, 31.29], [0.81, 0.27, 31.34], [3.42, 0.09, 31.78], [1.73, 10.8, 31.95], [4.3, 4.23, 32.47], [6.38, 9.18, 32.42], [0.63, 6.62, 32.85], [6.77, 4.98, 32.75], [2.48, 8.5, 33.07], [7.78, 1.25, 33.08], [3.74, 12.14, 32.95], [9.65, 13.81, 33.47], [3.93, 1.95, 33.63], [5.98, 11.34, 33.8], [8.57, 3.57, 34.16], [6.86, 7.26, 34.12], [9.38, 7.67, 34.94], [9.19, 10.17, 34.35], [5.9, 0.67, 34.84], [2.09, 2.31, 35.54], [2.53, 8.42, 35.75], [0.74, 0.08, 35.7], [2.68, 12.6, 35.61], [6.6, 3.15, 35.93], [0.85, 10.49, 35.99], [5.31, 5.39, 36.22], [7.28, 10.93, 58.87], [9.66, 10.69, 59.52], [0.22, 11.8, 57.45], [6.16, 9.36, 57.38], [7.04, 10.61, 55.41], [9.59, 10.6, 55.43], [0.22, 11.8, 53.46], [6.16, 9.38, 53.46], [7.04, 10.61, 51.5], [9.57, 10.58, 51.5], [0.22, 11.8, 49.54], [6.16, 9.38, 49.54], [7.04, 10.61, 47.58], [9.57, 10.58, 47.58], [0.22, 11.8, 45.62], [6.16, 9.38, 45.62], [7.04, 10.61, 43.66], [9.57, 10.58, 43.66], [0.23, 11.79, 41.71], [6.13, 9.38, 41.71], [6.94, 10.44, 39.64], [9.47, 10.49, 39.85], [0.28, 11.64, 38.02], [6.32, 9.39, 37.5], [7.28, 3.74, 58.87], [9.66, 3.5, 59.52], [0.22, 4.61, 57.45], [6.16, 2.17, 57.38], [7.04, 3.42, 55.41], [9.59, 3.4, 55.43], [0.22, 4.61, 53.46], [6.16, 2.19, 53.46], [7.04, 3.41, 51.5], [9.57, 3.39, 51.5], [0.22, 4.61, 49.54], [6.16, 2.19, 49.54], [7.04, 3.41, 47.58], [9.57, 3.39, 47.58], [0.22, 4.61, 45.62], [6.16, 2.19, 45.62], [7.04, 3.41, 43.66], [9.57, 3.39, 43.66], [0.2, 4.59, 41.68], [6.14, 2.15, 41.76], [6.97, 3.48, 39.89], [9.47, 3.32, 39.71], [0.35, 4.92, 38.23], [6.1, 2.16, 38.04], [3.88, 13.33, 58.87], [6.26, 13.09, 59.52], [7.03, 14.2, 57.45], [2.75, 11.76, 57.38], [3.64, 13.01, 55.41], [6.18, 12.99, 55.43], [7.04, 14.2, 53.46], [2.75, 11.78, 53.46], [3.63, 13.0, 51.5], [6.16, 12.98, 51.5], [7.04, 14.2, 49.54], [2.75, 11.78, 49.54], [3.63, 13.0, 47.58], [6.16, 12.98, 47.58], [7.04, 14.2, 45.62], [2.75, 11.78, 45.62], [3.63, 13.0, 43.66], [6.16, 12.98, 43.66], [7.07, 14.18, 41.69], [2.77, 11.81, 41.66], [3.83, 13.18, 39.81], [6.28, 12.91, 39.7], [7.06, -0.18, 37.69], [2.83, 11.75, 38.14], [3.88, 6.14, 58.87], [6.26, 5.9, 59.52], [7.03, 7.0, 57.45], [2.75, 4.57, 57.38], [3.64, 5.82, 55.41], [6.18, 5.8, 55.43], [7.04, 7.01, 53.46], [2.75, 4.59, 53.46], [3.63, 5.81, 51.5], [6.16, 5.78, 51.5], [7.04, 7.01, 49.54], [2.75, 4.59, 49.54], [3.63, 5.81, 47.58], [6.16, 5.78, 47.58], [7.04, 7.01, 45.62], [2.75, 4.59, 45.62], [3.63, 5.81, 43.66], [6.16, 5.78, 43.66], [7.05, 7.05, 41.74], [2.73, 4.6, 41.73], [3.6, 5.87, 39.81], [6.12, 5.81, 39.87], [6.84, 6.97, 37.84], [2.75, 4.89, 37.75], [0.47, 1.34, 58.87], [2.85, 1.1, 59.52], [3.63, 2.21, 57.45], [9.56, 14.16, 57.38], [0.23, 1.03, 55.41], [2.77, 1.01, 55.43], [3.63, 2.22, 53.46], [9.57, 14.17, 53.46], [0.22, 1.02, 51.5], [2.75, 0.99, 51.5], [3.63, 2.22, 49.54], [9.57, 14.17, 49.54], [0.22, 1.02, 47.58], [2.75, 0.99, 47.58], [3.63, 2.22, 45.62], [9.57, 14.17, 45.62], [0.22, 1.02, 43.66], [2.75, 0.99, 43.66], [3.62, 2.25, 41.72], [9.59, 14.17, 41.68], [0.24, 0.97, 39.68], [2.76, 1.06, 39.72], [3.57, 2.56, 37.94], [9.66, 14.0, 37.73], [0.47, 8.53, 58.87], [2.85, 8.3, 59.52], [3.63, 9.4, 57.45], [9.56, 6.97, 57.38], [0.23, 8.22, 55.41], [2.77, 8.2, 55.43], [3.63, 9.41, 53.46], [9.57, 6.98, 53.46], [0.22, 8.21, 51.5], [2.75, 8.18, 51.5], [3.63, 9.41, 49.54], [9.57, 6.98, 49.54], [0.22, 8.21, 47.58], [2.75, 8.18, 47.58], [3.63, 9.41, 45.62], [9.57, 6.98, 45.62], [0.22, 8.21, 43.66], [2.75, 8.18, 43.66], [3.6, 9.42, 41.69], [9.58, 6.97, 41.63], [0.17, 8.19, 39.57], [2.73, 8.22, 39.69], [3.93, 9.46, 37.88], [9.35, 6.94, 37.47]], "largest_force_eV_per_A": 0.059}, "notes_on_the_results": {"warnings": ["The slab of Ga₇Te₁₀ carries a field, by which its levels are put 0.55 eV lower at the interface than in its middle. The values are less sure for that.", "Alone, the slab of Ga₇Te₁₀ has states deep in its gap, as a face that isn't fully reconstructed does. Its bare levels, the dipole and the work may therefore be far from a real surface's, and so may the line-up where the crystals hardly bond.", "The joined cell has next to no gap in r²SCAN, so the offsets depend on how the states there are filled."]}, "run_times": ["structure search with the learned potential PET-MAD and D3 (280 atoms): 1,206 s on 16 vCPUs (AMD EPYC).", "r²SCAN+rVV10 potentials and edges of a bulk crystal in our DFT code, 2 runs (2 to 34 atoms): 9 to 32 s each on 16 vCPUs (Intel Xeon).", "HSE06 band edges of a bulk crystal in our DFT code (34 atoms): 57 s on 60 vCPUs (AMD EPYC).", "HSE06 band edges of a bulk crystal in our DFT code (2 atoms): 11 s on 16 vCPUs (Intel Xeon).", "r²SCAN+rVV10 relaxation of a slab in our DFT code (280 atoms): 2,888 s on 60 vCPUs (Intel Xeon).", "r²SCAN+rVV10 single point of a slab in our DFT code (280 atoms): 327 s on 60 vCPUs (Intel Xeon).", "r²SCAN+rVV10 relaxation of a slab in our DFT code, 2 runs (136 to 144 atoms): 320 to 668 s each on 16 vCPUs (AMD EPYC).", "r²SCAN+rVV10 single point of a slab in our DFT code, 2 runs (136 to 144 atoms): 171 to 199 s each on 16 vCPUs (AMD EPYC)."]}